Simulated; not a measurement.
{"formula": "Ti4Fe4Si7", "space_group": "I4/mmm", "property": "altermagnetism and spin splitting", "method": {"name": "r²SCAN", "program": "dft", "known_error": "Its classing of a given order agreed with a second analysis for all 137 antiferromagnets in our tests, so it is as sure as the calculated order and structure."}, "notes": ["The remaining notes are on the crystal's structure and ground state.", "r²SCAN can give a metal moments that are too large, or that the real one lacks, and can choose the wrong order."], "values": {"is_altermagnet": false, "largest_spin_moment_within_a_sphere_μB": 1.56, "best_other_order_less_best_altermagnet_meV_per_magnetic_atom": -16}, "structure": {"cell": {"a": 12.672, "c": 4.828}, "sites": [["Ti", "8h", 0.3652, 0.3652, 0], ["Ti", "8i", 0.1916, 0, 0], ["Fe", "16k", 0.1499, 0.6499, 0.25], ["Si", "4e", 0, 0, 0.2499], ["Si", "8h", 0.2048, 0.2048, 0], ["Si", "8i", 0.4065, 0, 0], ["Si", "8j", 0.2095, 0.5, 0]], "relaxed_in": "r²SCAN", "starting_structure": "a guess, made by putting other elements into a known structure and scaling its cell"}, "ground_state": {"method": "r²SCAN", "program": "dft", "energy_above_hull_meV_per_atom": 0, "magnetic_order": "antiferromagnetic"}, "notes_on_the_results": {"notes": ["In the calculated order, spins are parallel out to 2.41 Å, and opposed in all of the Fe–Fe pairs at 3.59 Å and in all at 3.80 Å. The real crystal's pattern can be another.", "It isn't an altermagnet, since a translation takes one spin's atoms to the other's, which makes the two spins' bands the same at every k-point. Of the orders that were searched, the best altermagnet lies 16 meV per Fe higher. That compares the best order of each sort on the structure and k-points of the search's rougher runs, and so leaves out what each gains by relaxing."]}}